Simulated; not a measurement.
{"title": "N dissolved in WSi₂, between its sites and at its vacancies", "series": ["Light impurities in WSi₂, at Si vacancies", "Light impurities in WSi₂, at W vacancies", "Light impurities in WSi₂, between the sites", "N in silicides, at vacancies", "N in silicides, between the sites"], "method": "Plane-wave PAW DFT in VASP 6.6.1, in a neutral periodic cell of the ideal crystal, of fixed size, with no spin–orbit coupling. The supercells have no spin, though PBEsol tested the guest's main structures for a moment. The learned potentials PET-OMat-S 1.0 and PET-MAD-S 1.6 proposed structures and shaped the optimiser's steps, and give none of the values. r²SCAN relaxed them with quicker settings: a coarse 2×2×2 k-mesh, a smearing of 0.2 eV, a cutoff of 400 eV, and softer PAW datasets, some with fewer semicore shells. Those also gave the guest's force constants, by central differences with the host held still. Its final energies are single points at 500 eV, with the recommended or harder datasets, on a 4×4×4 mesh in the coarse mesh's density (Harris's energy), extrapolated from a smearing of 0.1 eV to none. For those each structure was given any symmetry that it had within 0.1 Å, and stretched to those datasets' lattice, which was relaxed at 800 eV. r²SCAN+rVV10, PBEsol and RPBE gave single points at those structures on the coarse mesh, stretched to each one's own lattice (for r²SCAN+rVV10 only to first order, by the pressure), and take r²SCAN's correction for the mesh and its force constants. Each relaxed its own gases and elements.", "search": "Each potential relaxed the guest from starts all over the crystal and within 2.8 Å of each vacancy, and shook the lowest forms. Forms with a neighbour of another element in the vacancy, and the guest at that neighbour's site, were also sought. r²SCAN screened the unlike low ones by single points, and relaxed the likeliest. A lower form can be missed, and the guest meets no other defect or guest. Twenty random cases were searched again, harder and from another seed but with the same potentials. They gave no lower interstitial, and one trap that was 0.04 eV lower. ", "definitions": "A solution energy is that of putting one guest atom in the crystal, in the lowest form found, and is positive where that costs energy. It's static unless it has the zero-point energies, of the guest and the gas alone. At a vacancy the guest may take the empty site or lie beside it, and the removed atom joins its own pure element (diamond-cubic Si; body-centred cubic W), so those energies are lower in a crystal that is poor in that element, and the sites are not for one equilibrium. A binding energy is that gained when an interstitial guest meets a vacancy that is already there. A solubility is the guests per host atom in equilibrium with 1 bar of each named gas, for an ideal gas and guests that don't meet. Above about −2 it only says how far the guest's activity must fall for the solution to be dilute, and any compound that the guest forms with the host would cap it. Values at a temperature count the guest's own harmonic vibrations and its equivalent places, but not the host's vibrations, expansion, melting or changes of phase, which can be worth a decade or two. A relaxation volume is the defect's swelling of the crystal at a fixed shape: the rise in the cell's pressure times its volume, over the bulk modulus for an even scaling of the perfect crystal. A free crystal's can differ much where the crystal is anisotropic or its atoms shift under pressure, and a small one even in sign. The strain energy is roughly what the even swelling would release, and hasn't been taken off.", "known_errors": "We found no sound measurement for this sort of guest and host, so these values are unchecked. In tests, a still finer mesh moved solution and binding energies by up to 0.07 eV (6%) in eight cases, harder datasets at 600 eV by up to 0.04 eV (1%) in six, and a self-consistent density moved five solution energies by up to 0.03 eV (1%). Seventeen metals' vacancies were within 3% of a second program's. The fine mesh's own correction can be 0.6 eV (20 to 60%), so the other methods, which borrow it, aren't wholly independent. The cell's size wasn't tested. Relaxation volumes come from the coarse mesh, and were up to 12% off for five interstitials, and probably about 20% for copper's vacancy, though one doubtful test gave 50%.", "doubts": ["Some of these results are doubtful; see the notes after them."], "host": {"name": "WSi₂", "structure": "tetragonal MoSi₂ type", "space_group": "I4/mmm (139)", "r²SCAN lattice constants, Å": [3.213, 3.213, 7.805], "r²SCAN bulk modulus, under a uniform stretch with no relaxation, GPa": 238, "supercell": "192 sites, about 15 Å or more from their images", "formation energy, eV per atom": {"r²SCAN": -0.3, "r²SCAN+rVV10": -0.33, "PBEsol": -0.45, "RPBE": -0.31}, "r²SCAN mean Bader charges, e": {"W": 0.08, "Si": -0.04}}, "forms": {"as an interstitial": {"solution energy, eV": {"from N₂ gas": {"static": {"r²SCAN": 3.22, "r²SCAN+rVV10": 3.12, "PBEsol": 2.71, "RPBE": 3.24}, "with zero-point energies": {"r²SCAN": 3.26, "r²SCAN+rVV10": 3.16, "PBEsol": 2.76, "RPBE": 3.29}}, "from NH₃, leaving H₂": {"static": {"r²SCAN": 4.21, "r²SCAN+rVV10": 4.11, "PBEsol": 3.94, "RPBE": 4.06}, "with zero-point energies": {"r²SCAN": 3.81, "r²SCAN+rVV10": 3.72, "PBEsol": 3.55, "RPBE": 3.68}}}, "agreement": "r²SCAN, r²SCAN+rVV10, PBEsol and RPBE put the static solution energy from N₂ gas from 2.71 to 3.24 eV, a spread of 16% of r²SCAN's value.", "log₁₀ of the solubility in this form": {"under N₂": {"100 °C": {"r²SCAN": -48.2, "r²SCAN+rVV10": -46.9, "PBEsol": -41.4, "RPBE": -48.6}, "400 °C": {"r²SCAN": -28.8, "r²SCAN+rVV10": -28.0, "PBEsol": -25.0, "RPBE": -29.0}, "800 °C": {"r²SCAN": -19.7, "r²SCAN+rVV10": -19.2, "PBEsol": -17.4, "RPBE": -19.8}}, "under NH₃ and H₂": {"100 °C": {"r²SCAN": -51.5, "r²SCAN+rVV10": -50.2, "PBEsol": -48.0, "RPBE": -49.6}, "400 °C": {"r²SCAN": -28.0, "r²SCAN+rVV10": -27.3, "PBEsol": -26.1, "RPBE": -27.0}, "800 °C": {"r²SCAN": -17.0, "r²SCAN+rVV10": -16.5, "PBEsol": -15.8, "RPBE": -16.3}}}, "r²SCAN's lowest form": {"form": "The guest lies 1.66 Å from the nearest site, which is one of Si.", "guest's nearest atoms' distances, Å": {"Si": [1.76, 1.76], "W": [2.05, 2.05]}, "guest's Bader charge, e": -2.13, "guest's Bader volume, Å³": 9.9, "quanta of the guest's vibrations, meV": [66, 85, 94], "relaxation volume, Å³": 10.5, "strain energy of the fixed cell, eV": 0.03, "atoms around the guest (x y z from it, Å)": "Si 1.68 0.00 0.52; Si -1.68 0.00 0.52; W 0.00 -1.81 -0.97; W 0.00 1.81 -0.97; Si 0.00 1.72 1.83; Si 0.00 -1.72 1.83; Si 1.57 0.00 -2.20; Si -1.57 0.00 -2.20; W 1.60 0.00 3.04; W -1.60 0.00 3.04"}}, "at the Si vacancy": {"lone vacancy's formation energy, eV": {"r²SCAN": 1.92, "r²SCAN+rVV10": 2.06, "PBEsol": 2.23, "RPBE": 1.74}, "solution energy, with the making of the vacancy, eV": {"from N₂ gas": {"static": {"r²SCAN": 3.34, "r²SCAN+rVV10": 3.3, "PBEsol": 3.32, "RPBE": 3.54}, "with zero-point energies": {"r²SCAN": 3.35, "r²SCAN+rVV10": 3.31, "PBEsol": 3.33, "RPBE": 3.56}}, "from NH₃, leaving H₂": {"static": {"r²SCAN": 4.33, "r²SCAN+rVV10": 4.3, "PBEsol": 4.55, "RPBE": 4.36}, "with zero-point energies": {"r²SCAN": 3.9, "r²SCAN+rVV10": 3.86, "PBEsol": 4.12, "RPBE": 3.94}}}, "binding energy, eV": {"static": {"r²SCAN": 1.8, "r²SCAN+rVV10": 1.87, "PBEsol": 1.63, "RPBE": 1.44}, "with zero-point energies": {"r²SCAN": 1.84, "r²SCAN+rVV10": 1.91, "PBEsol": 1.66, "RPBE": 1.48}}, "agreement": "r²SCAN, r²SCAN+rVV10, PBEsol and RPBE put the static binding energy from 1.44 to 1.87 eV, a spread of 24% of r²SCAN's value.", "log₁₀ of the vacancies per host atom that would trap half of the guests": {"100 °C": {"r²SCAN": -24.8, "r²SCAN+rVV10": -25.8, "PBEsol": -22.5, "RPBE": -19.9}, "400 °C": {"r²SCAN": -13.8, "r²SCAN+rVV10": -14.4, "PBEsol": -12.6, "RPBE": -11.1}, "800 °C": {"r²SCAN": -8.8, "r²SCAN+rVV10": -9.1, "PBEsol": -8.0, "RPBE": -7.1}}, "in r²SCAN": {"form": "The guest lies 1.02 Å from the nearest site, which is one of Si. Site with no atom of its own within 0.7 Å: Si (1.0 Å from the guest).", "guest's nearest atoms' distances, Å": {"Si": [1.75], "W": [2.27, 2.27, 2.27, 2.27]}, "guest's Bader charge, e": -1.78, "guest's Bader volume, Å³": 11.2, "quanta of the guest's vibrations, meV": [55, 55, 66], "relaxation volume, Å³": -0.8, "strain energy of the fixed cell, eV": 0.0, "atoms around the guest (x y z from it, Å)": "Si 0.00 0.00 1.75; W 1.59 -1.59 0.27; W 1.59 1.59 0.27; W -1.59 -1.59 0.27; W -1.59 1.59 0.27; Si 1.52 -1.52 -2.33; Si 1.52 1.52 -2.33; Si -1.52 1.52 -2.33; Si -1.52 -1.52 -2.33; Si 0.00 3.19 -1.05; Si 0.00 -3.19 -1.05; Si 3.19 0.00 -1.05; Si -3.19 0.00 -1.05"}}, "at the W vacancy": {"lone vacancy's formation energy, eV": {"r²SCAN": 3.23, "r²SCAN+rVV10": 3.31, "PBEsol": 3.13, "RPBE": 2.85}, "solution energy, with the making of the vacancy, eV": {"from N₂ gas": {"static": {"r²SCAN": 3.77, "r²SCAN+rVV10": 3.72, "PBEsol": 3.58, "RPBE": 3.88}, "with zero-point energies": {"r²SCAN": 3.8, "r²SCAN+rVV10": 3.74, "PBEsol": 3.6, "RPBE": 3.91}}, "from NH₃, leaving H₂": {"static": {"r²SCAN": 4.76, "r²SCAN+rVV10": 4.72, "PBEsol": 4.8, "RPBE": 4.7}, "with zero-point energies": {"r²SCAN": 4.35, "r²SCAN+rVV10": 4.3, "PBEsol": 4.4, "RPBE": 4.3}}}, "binding energy, eV": {"static": {"r²SCAN": 2.67, "r²SCAN+rVV10": 2.71, "PBEsol": 2.27, "RPBE": 2.2}, "with zero-point energies": {"r²SCAN": 2.69, "r²SCAN+rVV10": 2.73, "PBEsol": 2.29, "RPBE": 2.22}}, "agreement": "r²SCAN, r²SCAN+rVV10, PBEsol and RPBE put the static binding energy from 2.20 to 2.71 eV, a spread of 19% of r²SCAN's value.", "log₁₀ of the vacancies per host atom that would trap half of the guests": {"100 °C": {"r²SCAN": -37.2, "r²SCAN+rVV10": -37.7, "PBEsol": -31.8, "RPBE": -30.9}, "400 °C": {"r²SCAN": -21.1, "r²SCAN+rVV10": -21.4, "PBEsol": -18.1, "RPBE": -17.6}, "800 °C": {"r²SCAN": -13.6, "r²SCAN+rVV10": -13.8, "PBEsol": -11.7, "RPBE": -11.4}}, "in r²SCAN": {"form": "The guest lies 1.23 Å from the nearest site, which is one of W. Site with no atom of its own within 0.7 Å: W (1.2 Å from the guest).", "guest's nearest atoms' distances, Å": {"Si": [1.73, 1.88, 1.95, 1.95]}, "guest's Bader charge, e": -2.37, "guest's Bader volume, Å³": 12.5, "quanta of the guest's vibrations, meV": [56, 60, 86], "relaxation volume, Å³": 0.8, "strain energy of the fixed cell, eV": 0.0, "atoms around the guest (x y z from it, Å)": "Si 0.17 -0.17 1.71; Si -1.33 1.33 0.02; Si 1.53 1.20 -0.05; Si -1.20 -1.53 -0.05; Si 1.85 -1.85 0.05; Si -1.41 1.41 -2.48; W 0.17 3.07 -1.23; W -3.07 -0.17 -1.23; Si 0.17 3.01 1.38; Si -3.01 -0.17 1.38; Si 1.75 1.42 -2.48; Si -1.42 -1.75 -2.48; W -1.46 1.46 2.74; Si 1.71 -1.71 -2.46"}}}, "notes_on_the_results": {"doubts": ["Vacancies' energies converge slowly with the cell's size in MoSi₂ and WSi₂. "]}, "run_times": ["a perfect crystal, relaxed in r²SCAN in VASP, 4 runs (1 to 3 atoms): 74 to 657 s each on 32 vCPUs (AMD EPYC, Intel Xeon).", "a perfect crystal, relaxed in PBEsol in VASP, 3 runs (1 to 3 atoms): 35 to 256 s each on 32 vCPUs (AMD EPYC).", "a perfect crystal, relaxed in RPBE in VASP, 3 runs (1 to 3 atoms): 33 to 394 s each on 32 vCPUs (AMD EPYC, Intel Xeon).", "a perfect crystal, relaxed in r²SCAN+rVV10 in VASP, 3 runs (1 to 3 atoms): 73 to 430 s each on 32 vCPUs (AMD EPYC).", "a reference gas, relaxed in r²SCAN in VASP, with its vibrations, 3 runs (2 to 4 atoms): 197 to 542 s each on 16 vCPUs (AMD EPYC).", "a reference gas, relaxed in PBEsol in VASP, with its vibrations, 3 runs (2 to 4 atoms): 131 to 211 s each on 16 vCPUs (AMD EPYC).", "a reference gas, relaxed in RPBE in VASP, with its vibrations, 3 runs (2 to 4 atoms): 90 to 210 s each on 16 vCPUs (AMD EPYC).", "a reference gas, relaxed in r²SCAN+rVV10 in VASP, with its vibrations, 3 runs (2 to 4 atoms): 550 to 1,448 s each on 16 vCPUs (AMD EPYC).", "single points in r²SCAN and r²SCAN+rVV10 in VASP, with Bader charges by critic2, and r²SCAN's levels on the fine mesh, 10 runs (191 to 193 atoms): 6,140 to 13,689 s each on 32 vCPUs (AMD EPYC, Intel Xeon).", "a PBEsol single point in VASP, on the coarse mesh, 10 runs (191 to 193 atoms): 1,476 to 2,949 s each on 16 vCPUs (AMD EPYC, Intel Xeon).", "a RPBE single point in VASP, on the coarse mesh, 10 runs (191 to 193 atoms): 1,677 to 3,110 s each on 16 vCPUs (AMD EPYC, Intel Xeon).", "a search for forms and paths with the learned potential PET-OMat-S 1.0, which only proposes structures (193 atoms): 1,932 s on 8 vCPUs (Intel Xeon).", "a search for forms and paths with the learned potential PET-MAD-S 1.6, which only proposes structures (193 atoms): 2,793 s on 8 vCPUs (Intel Xeon).", "the choice of the next runs, with any further paths from the learned potential PET-OMat-S 1.0, 6 runs: 2 to 3 s each on 4 vCPUs (AMD EPYC, Intel Xeon).", "a r²SCAN single point in VASP, to screen a proposed structure, 28 runs (191 to 193 atoms): 1,064 to 3,952 s each on 16 vCPUs (AMD EPYC, Intel Xeon).", "a r²SCAN relaxation in VASP, with the guest's force constants, 5 runs (192 to 193 atoms): 6,822 to 12,137 s each on 32 vCPUs (AMD EPYC, Intel Xeon).", "a r²SCAN search for a saddle in VASP, with the guest's force constants and a descent to its ends, 4 runs (193 atoms): 7,338 to 14,005 s each on 32 vCPUs (AMD EPYC, Intel Xeon).", "a r²SCAN search for a saddle in VASP, from an elastic band, with the guest's force constants and a descent to its ends, 2 runs (193 atoms): 45,805 to 52,424 s each on 32 vCPUs (AMD EPYC).", "PBEsol single points in VASP, with and without spin, 4 runs (192 to 193 atoms): 4,198 to 6,569 s each on 16 vCPUs (AMD EPYC).", "a search for single sites' forms with the learned potential PET-MAD-S 1.6, which only proposes structures, 2 runs (191 atoms): 681 to 781 s each on 4 vCPUs (AMD EPYC).", "a search for single sites' forms with the learned potential PET-OMat-S 1.0, which only proposes structures, 2 runs (191 atoms): 426 to 678 s each on 4 vCPUs (AMD EPYC).", "a r²SCAN relaxation in VASP, 2 runs (191 atoms): 2,045 to 2,592 s each on 32 vCPUs (AMD EPYC).", "a search for the guest's forms at a vacancy with the learned potential PET-OMat-S 1.0, which only proposes structures, 4 runs (192 atoms): 239 to 405 s each on 8 vCPUs (AMD EPYC).", "a search for the guest's forms at a vacancy with the learned potential PET-MAD-S 1.6, which only proposes structures, 2 runs (192 atoms): 371 to 380 s each on 8 vCPUs (AMD EPYC)."]}